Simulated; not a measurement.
{"series": "Adsorption of H2S on bare HfO₂", "what_changes": "its form and face", "about": "These values are gathered from the members' own records, and the series may have further members that aren't given here. A pair of members is compared in the methods that have both. The methods disagree on it if two put it in opposite orders, each by more than any stated margin, and it's otherwise too close to tell if one is within that margin. Signs are counted likewise. A percentage is null where the mean size is within the margin. Agreement between methods doesn't show that they're right.", "quantities": [{"quantity": "adsorption energy, in eV", "methods_and_checks": ["Plane-wave PAW DFT, with one adsorbate in a periodic slab's cell. A learned potential proposed the poses, r²SCAN+rVV10 relaxed the best, and the other functionals took its lowest structure, which they relaxed again on metals and left as it was elsewhere, so another form may be lower in them. Each value is for the lowest structure found in which the adsorbate stays whole, counted from the clean slab and the free adsorbate, and is negative for binding. A member that reacted in every start, or in effect in its lowest structure, is missing. Reactions weren't searched for and no barrier was calculated, so a member with no remark on a lower product may be only metastable too. Members can also differ in their cell, as each one's coverage shows, and unlike surfaces in their slab's thickness and in how fully they're ended."], "members": [{"member": "bare monoclinic HfO₂(-111)", "note": "0.8 per nm²; S bonded to the surface's Hf at 2.80 Å, hydrogen-bonded; the search also met a lower product of a reaction, at -1.61 eV in r²SCAN+rVV10; its class is unchecked against measurements", "r²SCAN+rVV10": -0.9, "rev-vdW-DF2": -0.8, "RPBE-D3": -0.73, "HSE06-D3": -0.94, "ωB97M-V": -0.85}, {"member": "bare monoclinic HfO₂(001)", "note": "0.9 per nm²; S bonded to the surface's Hf at 2.75 Å, hydrogen-bonded; counted from a metastable form of the clean slab; the search also met a lower product of a reaction, at -2.41 eV in r²SCAN+rVV10; its class is unchecked against measurements", "r²SCAN+rVV10": -1.07, "rev-vdW-DF2": -0.92, "RPBE-D3": -0.79, "HSE06-D3": -1.1, "ωB97M-V": -1.0}, {"member": "bare amorphous HfO₂", "note": "0.8 per nm²; S bonded to the surface's Hf at 2.75 Å, hydrogen-bonded; the search also met a lower product of a reaction, at -2.12 eV in r²SCAN+rVV10; its class is unchecked against measurements", "r²SCAN+rVV10": -1.12, "rev-vdW-DF2": -0.99, "RPBE-D3": -0.88, "HSE06-D3": -1.15, "ωB97M-V": -1.03}], "agreement": {"margin": 0.05, "all methods": {"on_each_member's_sign": {"agree": 3, "disagree": 0}, "on_each_pair's_order": {"agree": 2, "disagree": 0, "too_close_to_tell": 1}}, "rev-vdW-DF2 against r²SCAN+rVV10": {"on_each_member's_sign": {"agree": 3, "disagree": 0}, "on_each_pair's_order": {"agree": 2, "disagree": 0, "too_close_to_tell": 1}, "mean_difference": 0.127, "mean_absolute_difference_as_percent_of_the_mean_size": 12.3, "mean_absolute_difference_in_changes_between_members_as_percent_of_their_mean_size": 22.7}, "RPBE-D3 against r²SCAN+rVV10": {"on_each_member's_sign": {"agree": 3, "disagree": 0}, "on_each_pair's_order": {"agree": 2, "disagree": 0, "too_close_to_tell": 1}, "mean_difference": 0.23, "mean_absolute_difference_as_percent_of_the_mean_size": 22.3, "mean_absolute_difference_in_changes_between_members_as_percent_of_their_mean_size": 50.0}, "HSE06-D3 against r²SCAN+rVV10": {"on_each_member's_sign": {"agree": 3, "disagree": 0}, "on_each_pair's_order": {"agree": 2, "disagree": 0, "too_close_to_tell": 1}, "mean_difference": -0.0333, "mean_absolute_difference_as_percent_of_the_mean_size": 3.2, "mean_absolute_difference_in_changes_between_members_as_percent_of_their_mean_size": 4.5}, "ωB97M-V against r²SCAN+rVV10": {"on_each_member's_sign": {"agree": 3, "disagree": 0}, "on_each_pair's_order": {"agree": 2, "disagree": 0, "too_close_to_tell": 1}, "mean_difference": 0.07, "mean_absolute_difference_as_percent_of_the_mean_size": 6.8, "mean_absolute_difference_in_changes_between_members_as_percent_of_their_mean_size": 18.2}}}]}